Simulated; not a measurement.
{"series": "Ordered monolayers: R = octyl; bare WC(0001), ending in W; 4.55 molecules per nm²", "what_changes": "the head", "about": "These values are gathered from the members' own records, and the series may have further members that aren't given here. A pair of members is compared in the methods that have both. The methods disagree on it if two put it in opposite orders, each by more than any stated margin, and it's otherwise too close to tell if one is within that margin. Signs are counted likewise. A percentage is null where the mean size is within the margin. Agreement between methods doesn't show that they're right.", "quantities": [{"quantity": "the energy of the equation, per molecule, in eV", "methods_and_checks": ["Plane-wave PAW DFT in VASP 6.6.1, at 0 K with no vibrations. rev-vdW-DF2 relaxed the structures, and r²SCAN+rVV10, optB88-vdW and BEEF-vdW are single points on those. These calculations missed our marks against measured monolayers, as their changes of work function are off by 69 to 87%, mostly too negative, and their energies are unchecked. A second, harder search of 55 random layers found a packing over 0.1 eV lower for 3 of them, by up to 0.3 eV (16%). It moved their changes of work function, which depend strongly on the packing, by about 0.14 eV (12%) on average, and by up to 1.6 eV."], "members": [{"member": "R–COOH → RCOO* + ½ H₂", "note": "A carboxylate has bent over, and binds through its carbon too, with two single C–O bonds. Its dipole is unlike the upright form's.", "rev-vdW-DF2": -2.63, "r²SCAN+rVV10": -2.66, "optB88-vdW": -2.89, "BEEF-vdW": -1.81}, {"member": "R–NH₂ → RNH₂*", "rev-vdW-DF2": -1.73, "r²SCAN+rVV10": -1.77, "optB88-vdW": -1.98, "BEEF-vdW": -1.31}, {"member": "R–PO(OH)₂ → RPO₃H* + ½ H₂", "rev-vdW-DF2": -3.51, "r²SCAN+rVV10": -3.6, "optB88-vdW": -3.89, "BEEF-vdW": -2.82}, {"member": "R–SH → RS* + ½ H₂", "rev-vdW-DF2": -3.12, "r²SCAN+rVV10": -3.23, "optB88-vdW": -3.27, "BEEF-vdW": -2.49}], "agreement": {"margin": 0.1, "all methods": {"on_each_member's_sign": {"agree": 4, "disagree": 0}, "on_each_pair's_order": {"agree": 6, "disagree": 0}}, "r²SCAN+rVV10 against rev-vdW-DF2": {"on_each_member's_sign": {"agree": 4, "disagree": 0}, "on_each_pair's_order": {"agree": 6, "disagree": 0}, "mean_difference": -0.0675, "mean_absolute_difference_as_percent_of_the_mean_size": 2.5, "mean_absolute_difference_in_changes_between_members_as_percent_of_their_mean_size": 5.0}, "optB88-vdW against rev-vdW-DF2": {"on_each_member's_sign": {"agree": 4, "disagree": 0}, "on_each_pair's_order": {"agree": 6, "disagree": 0}, "mean_difference": -0.26, "mean_absolute_difference_as_percent_of_the_mean_size": 9.5, "mean_absolute_difference_in_changes_between_members_as_percent_of_their_mean_size": 12.0}, "BEEF-vdW against rev-vdW-DF2": {"on_each_member's_sign": {"agree": 4, "disagree": 0}, "on_each_pair's_order": {"agree": 6, "disagree": 0}, "mean_difference": 0.64, "mean_absolute_difference_as_percent_of_the_mean_size": 23.3, "mean_absolute_difference_in_changes_between_members_as_percent_of_their_mean_size": 21.6}}}, {"quantity": "the change of work function, in eV", "methods_and_checks": ["Plane-wave PAW DFT in VASP 6.6.1, at 0 K with no vibrations. rev-vdW-DF2 relaxed the structures, and r²SCAN+rVV10, optB88-vdW and BEEF-vdW are single points on those. These calculations missed our marks against measured monolayers, as their changes of work function are off by 69 to 87%, mostly too negative, and their energies are unchecked. A second, harder search of 55 random layers found a packing over 0.1 eV lower for 3 of them, by up to 0.3 eV (16%). It moved their changes of work function, which depend strongly on the packing, by about 0.14 eV (12%) on average, and by up to 1.6 eV."], "members": [{"member": "R–COOH → RCOO* + ½ H₂", "note": "A carboxylate has bent over, and binds through its carbon too, with two single C–O bonds. Its dipole is unlike the upright form's.", "rev-vdW-DF2": -0.61, "r²SCAN+rVV10": -0.74, "optB88-vdW": -0.53, "BEEF-vdW": -0.49}, {"member": "R–NH₂ → RNH₂*", "rev-vdW-DF2": -2.79, "r²SCAN+rVV10": -2.95, "optB88-vdW": -2.8, "BEEF-vdW": -2.75}, {"member": "R–PO(OH)₂ → RPO₃H* + ½ H₂", "rev-vdW-DF2": -2.9, "r²SCAN+rVV10": -3.06, "optB88-vdW": -2.88, "BEEF-vdW": -2.79}, {"member": "R–SH → RS* + ½ H₂", "rev-vdW-DF2": -2.27, "r²SCAN+rVV10": -2.55, "optB88-vdW": -2.23, "BEEF-vdW": -2.21}], "agreement": {"margin": 0.3, "all methods": {"on_each_member's_sign": {"agree": 4, "disagree": 0}, "on_each_pair's_order": {"agree": 5, "disagree": 0, "too_close_to_tell": 1}}, "r²SCAN+rVV10 against rev-vdW-DF2": {"on_each_member's_sign": {"agree": 4, "disagree": 0}, "on_each_pair's_order": {"agree": 5, "disagree": 0, "too_close_to_tell": 1}, "mean_difference": -0.183, "mean_absolute_difference_as_percent_of_the_mean_size": 8.5, "mean_absolute_difference_in_changes_between_members_as_percent_of_their_mean_size": 6.1}, "optB88-vdW against rev-vdW-DF2": {"on_each_member's_sign": {"agree": 4, "disagree": 0}, "on_each_pair's_order": {"agree": 5, "disagree": 0, "too_close_to_tell": 1}, "mean_difference": 0.0325, "mean_absolute_difference_as_percent_of_the_mean_size": 1.8, "mean_absolute_difference_in_changes_between_members_as_percent_of_their_mean_size": 3.9}, "BEEF-vdW against rev-vdW-DF2": {"on_each_member's_sign": {"agree": 4, "disagree": 0}, "on_each_pair's_order": {"agree": 5, "disagree": 0, "too_close_to_tell": 1}, "mean_difference": 0.0825, "mean_absolute_difference_as_percent_of_the_mean_size": 3.9, "mean_absolute_difference_in_changes_between_members_as_percent_of_their_mean_size": 3.9}}}]}